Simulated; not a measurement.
{"series": "Adsorption of the radicals CH3, NH2, OH and F on hydroxylated rutile SnO₂(110), with 4.7 terminal OH and 4.7 bridging OH per nm²", "what_changes": "the element", "about": "These values are gathered from the members' own records, and the series may have further members that aren't given here. A pair of members is compared in the methods that have both. The methods disagree on it if two put it in opposite orders, each by more than any stated margin, and it's otherwise too close to tell if one is within that margin. Signs are counted likewise. A percentage is null where the mean size is within the margin. Agreement between methods doesn't show that they're right.", "quantities": [{"quantity": "adsorption energy, in eV", "methods_and_checks": ["Plane-wave PAW DFT, with one adsorbate in a periodic slab's cell. A learned potential proposed the poses, r²SCAN+rVV10 relaxed the best, and the other functionals took its lowest structure, which they relaxed again on metals and left as it was elsewhere, so another form may be lower in them. Each value is for the lowest structure found in which the adsorbate stays whole, counted from the clean slab and the free adsorbate, and is negative for binding. A member that reacted in every start, or in effect in its lowest structure, is missing. Reactions weren't searched for and no barrier was calculated, so a member with no remark on a lower product may be only metastable too. Members can also differ in their cell, as each one's coverage shows, and unlike surfaces in their slab's thickness and in how fully they're ended."], "members": [{"member": "NH2", "note": "0.8 per nm²; hydrogen-bonded; the search also met a lower product of a reaction, at -0.60 eV in r²SCAN+rVV10; that product may have a partly filled band, so its energy may depend more than usual on the coverage; its class is unchecked against measurements; its own record has a doubt", "r²SCAN+rVV10": -0.46, "rev-vdW-DF2": -0.47, "RPBE-D3": -0.4, "HSE06-D3": -0.42, "ωB97M-V": -0.38}, {"member": "OH", "note": "0.8 per nm²; O partly bonded to the surface's O at 2.17 Å, hydrogen-bonded; the search also met a lower product of a reaction, at -0.62 eV in r²SCAN+rVV10; its class is unchecked against measurements", "r²SCAN+rVV10": -0.53, "rev-vdW-DF2": -0.67, "RPBE-D3": -0.52, "HSE06-D3": -0.35, "ωB97M-V": -0.23}, {"member": "F", "note": "0.8 per nm²; F partly bonded to the surface's O at 2.03 Å, hydrogen-bonded; the search also met a lower product of a reaction, at -1.30 eV in r²SCAN+rVV10; its class is unchecked against measurements", "r²SCAN+rVV10": -1.27, "rev-vdW-DF2": -1.49, "RPBE-D3": -1.25, "HSE06-D3": -0.95, "ωB97M-V": -0.84}], "agreement": {"margin": 0.05, "all methods": {"on_each_member's_sign": {"agree": 3, "disagree": 0}, "on_each_pair's_order": {"agree": 2, "disagree": 1}}, "rev-vdW-DF2 against r²SCAN+rVV10": {"on_each_member's_sign": {"agree": 3, "disagree": 0}, "on_each_pair's_order": {"agree": 3, "disagree": 0}, "mean_difference": -0.123, "mean_absolute_difference_as_percent_of_the_mean_size": 16.4, "mean_absolute_difference_in_changes_between_members_as_percent_of_their_mean_size": 25.9}, "RPBE-D3 against r²SCAN+rVV10": {"on_each_member's_sign": {"agree": 3, "disagree": 0}, "on_each_pair's_order": {"agree": 3, "disagree": 0}, "mean_difference": 0.03, "mean_absolute_difference_as_percent_of_the_mean_size": 4.0, "mean_absolute_difference_in_changes_between_members_as_percent_of_their_mean_size": 6.2}, "HSE06-D3 against r²SCAN+rVV10": {"on_each_member's_sign": {"agree": 3, "disagree": 0}, "on_each_pair's_order": {"agree": 2, "disagree": 1}, "mean_difference": 0.18, "mean_absolute_difference_as_percent_of_the_mean_size": 23.9, "mean_absolute_difference_in_changes_between_members_as_percent_of_their_mean_size": 34.6}, "ωB97M-V against r²SCAN+rVV10": {"on_each_member's_sign": {"agree": 3, "disagree": 0}, "on_each_pair's_order": {"agree": 2, "disagree": 1}, "mean_difference": 0.27, "mean_absolute_difference_as_percent_of_the_mean_size": 35.8, "mean_absolute_difference_in_changes_between_members_as_percent_of_their_mean_size": 43.2}}}]}